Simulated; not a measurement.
{"series": "Paramagnetic pairs with a vacancy of As in zinc-blende GaAs, at the charge 0", "what_changes": "its partner (a small v is a vacancy)", "about": "These values are gathered from the members' own records, and the series may have further members that aren't given here. A pair of members is compared in the methods that have both. The methods disagree on it if two put it in opposite orders, each by more than any stated margin, and it's otherwise too close to tell if one is within that margin. Signs are counted likewise. A percentage is null where the mean size is within the margin. Agreement between methods doesn't show that they're right.", "quantities": [{"quantity": "the principal hyperfine coupling of ⁷⁵As, for the shell and along the axis where it's largest in HSE06, in MHz", "methods_and_checks": ["These are calculated by DFT in VASP, in HSE06, a dielectric-dependent PBE0, r²SCAN and PBEsol, all at HSE06's static structure, with no spin–orbit coupling. Even in the hybrids, a small isotropic part can be off by tens of per cent or more for that reason, as each record's tests on radicals show. Each cell has one k-point. For the same spin density a coupling goes as 1/S. Against measured couplings, HSE06's median error in size was 7% for nuclei other than transition-metal guests' own, which passed our check, and 39% for those, which missed it: d³ and d⁵ ions were too small, and the d⁷ and d⁸ ions of Co, Ni and Cu too large."], "members": [{"member": "B_Ga, S = 1/2", "note": "never the lowest charge. In PBEsol this coupling differs between the one k-point and a mesh by 11% of the larger.", "HSE06": 92.8, "DD-PBE0": 100.0, "r²SCAN": 96.5, "PBEsol": 110.0}, {"member": "Ga_As, S = 1/2", "HSE06": 120.0, "DD-PBE0": 105.0, "r²SCAN": 125.0, "PBEsol": 95.9}, {"member": "N_As, S = 1/2", "note": "never the lowest charge. In PBEsol this coupling differs between the one k-point and a mesh by 13% of the larger.", "HSE06": 222.0, "DD-PBE0": 209.0, "r²SCAN": 219.0, "PBEsol": 202.0}], "agreement": {"margin": 1.0, "all methods": {"on_each_member's_sign": {"agree": 3, "disagree": 0}, "on_each_pair's_order": {"agree": 2, "disagree": 1}}, "DD-PBE0 against HSE06": {"on_each_member's_sign": {"agree": 3, "disagree": 0}, "on_each_pair's_order": {"agree": 3, "disagree": 0}, "mean_difference": -6.93, "mean_absolute_difference_as_percent_of_the_mean_size": 8.1, "mean_absolute_difference_in_changes_between_members_as_percent_of_their_mean_size": 17.2}, "r²SCAN against HSE06": {"on_each_member's_sign": {"agree": 3, "disagree": 0}, "on_each_pair's_order": {"agree": 3, "disagree": 0}, "mean_difference": 1.9, "mean_absolute_difference_as_percent_of_the_mean_size": 2.7, "mean_absolute_difference_in_changes_between_members_as_percent_of_their_mean_size": 6.2}, "PBEsol against HSE06": {"on_each_member's_sign": {"agree": 3, "disagree": 0}, "on_each_pair's_order": {"agree": 2, "disagree": 1}, "mean_difference": -8.97, "mean_absolute_difference_as_percent_of_the_mean_size": 14.1, "mean_absolute_difference_in_changes_between_members_as_percent_of_their_mean_size": 32.0}}}, {"quantity": "the principal hyperfine coupling of ⁶⁹Ga, for the shell and along the axis where it's largest in HSE06, in MHz", "methods_and_checks": ["These are calculated by DFT in VASP, in HSE06, a dielectric-dependent PBE0, r²SCAN and PBEsol, all at HSE06's static structure, with no spin–orbit coupling. Even in the hybrids, a small isotropic part can be off by tens of per cent or more for that reason, as each record's tests on radicals show. Each cell has one k-point. For the same spin density a coupling goes as 1/S. Against measured couplings, HSE06's median error in size was 7% for nuclei other than transition-metal guests' own, which passed our check, and 39% for those, which missed it: d³ and d⁵ ions were too small, and the d⁷ and d⁸ ions of Co, Ni and Cu too large."], "members": [{"member": "B_Ga, S = 1/2", "note": "never the lowest charge. In PBEsol this coupling differs between the one k-point and a mesh by 15% of the larger.", "HSE06": 341.0, "DD-PBE0": 344.0, "r²SCAN": 345.0, "PBEsol": 340.0}, {"member": "Ga_As, S = 1/2", "HSE06": 585.0, "DD-PBE0": 496.0, "r²SCAN": 513.0, "PBEsol": 435.0}, {"member": "N_As, S = 1/2", "note": "never the lowest charge", "HSE06": 2482.0, "DD-PBE0": 2256.0, "r²SCAN": 2369.0, "PBEsol": 2065.0}], "agreement": {"margin": 1.0, "all methods": {"on_each_member's_sign": {"agree": 3, "disagree": 0}, "on_each_pair's_order": {"agree": 3, "disagree": 0}}, "DD-PBE0 against HSE06": {"on_each_member's_sign": {"agree": 3, "disagree": 0}, "on_each_pair's_order": {"agree": 3, "disagree": 0}, "mean_difference": -104.0, "mean_absolute_difference_as_percent_of_the_mean_size": 9.3, "mean_absolute_difference_in_changes_between_members_as_percent_of_their_mean_size": 10.7}, "r²SCAN against HSE06": {"on_each_member's_sign": {"agree": 3, "disagree": 0}, "on_each_pair's_order": {"agree": 3, "disagree": 0}, "mean_difference": -60.3, "mean_absolute_difference_as_percent_of_the_mean_size": 5.5, "mean_absolute_difference_in_changes_between_members_as_percent_of_their_mean_size": 5.5}, "PBEsol against HSE06": {"on_each_member's_sign": {"agree": 3, "disagree": 0}, "on_each_pair's_order": {"agree": 3, "disagree": 0}, "mean_difference": -189.0, "mean_absolute_difference_as_percent_of_the_mean_size": 16.7, "mean_absolute_difference_in_changes_between_members_as_percent_of_their_mean_size": 19.4}}}]}